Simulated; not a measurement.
{"property": "energy of slip along a plane", "host": "IrSi", "host_structure": "MnP-type", "slip": "slip by [0 0 1] on (0 1 0)", "series": ["The slip by [0 0 1] on (0 1 0) in MnP-type crystals", "Slip in MnP-type IrSi"], "definition": "It's the generalised stacking-fault energy: the excess over the perfect crystal, for each unit of area, as the crystal above a plane slips on that below. Its highest value is the unstable fault energy, and isn't a dislocation's Peierls barrier. On the straight path the atoms and the cell relax only along the normal. Its second half mirrors its first. On the free path they also relax sideways, at right angles to the vector. No atom relaxes along the vector, and the plane keeps its smallest cell, so a lower route may exist. This slip was chosen for its wide gap and short vector, and needn't be one that the crystal uses. Where the plane has unlike gaps between its layers of atoms, the curve is for one of them, which the structure shows.", "method": "r²SCAN, with plane waves and PAW, in a leaning periodic cell of 56 atoms with no vacuum, and one slip plane in its 23 Å. The learned potential PET-MAD mapped 187 shifts, up to 2.2 Å to either side of the straight path. Its lowest route gave the free path's starts. The plane waves faded out smoothly about a cutoff of 570 eV, with Gaussian smearing of 0.2 eV, and energies are taken to zero width. It was relaxed on 6×5×1 k-points, and its energy is on 10×9×2. The DFT code's search for lower electronic states ran on each final structure, on the coarser mesh, and included magnetic ones. PBEsol, RPBE and LDA repeated the highest points as single points on r²SCAN's structures, at 330, 330 and 330 eV. The structures were scaled by 0.998 for PBEsol, 1.010 for RPBE and 0.992 for LDA, which brings the pure host to that functional's own volume. There is no spin–orbit coupling, and no vibration or temperature. Neighbours are listed out to 2.93 Å, or to 1.22 times the nearest one's distance if that is more.", "known_errors": "The energy of slip hasn't been checked against measurements. Cells half as long again moved six curves' tops by 0.3% on average. A search on a wider grid, with about four times the points, found no lower unbroken path for any of 20 curves drawn at random.", "geometry_r2SCAN": {"vector_in_the_printed_cells_ang": [0.0, 6.265, 0.0], "its_length_ang": 6.265, "gap_between_the_atomic_planes_ang": 1.629}, "straight_path": {"highest_energy_mJ_per_m2": {"r2SCAN": 1593, "PBEsol": 1667, "RPBE": 1449, "LDA": 1688}, "agreement": "The methods agree on the sign. They span 239, or 15% of their mean size.", "its_share_of_the_vector": 0.31, "steepest_slope_r2SCAN_GPa": 19.35, "curve_r2SCAN": {"share_of_the_vector": [0.062, 0.125, 0.188, 0.25, 0.312, 0.375, 0.438, 0.5], "energy_mJ_per_m2": [484, 1152, 1498, 1574, 1593, 1526, 1418, 1375], "restoring_stress_GPa": [19.35, 14.08, 4.39, 0.72, -0.32, -2.62, -2.05, 0.0], "expansion_along_the_normal_ang": [0.1, 0.28, 0.41, 0.44, 0.42, 0.42, 0.44, 0.44], "shortest_distance_across_the_plane_ang": ["Ir–Si 2.34", "Si–Ir 2.33", "Ir–Si 2.32", "Ir–Si 2.33", "Si–Ir 2.41", "Si–Si 2.40", "Si–Si 2.34", "Si–Si 2.33"]}, "at_the_highest_point_r2SCAN": {"on_the_coarser_mesh_mJ_per_m2": 1566, "nearest_inequivalent_atoms": [{"element": "Si", "height_ang": -1.17, "neighbours_ang": "1 Ir at 2.321, 1 Ir at 2.444, 2 Ir at 2.459, 1 Si at 2.562, 1 Si at 2.662", "bader_charge_e": 1.04}, {"element": "Ir", "height_ang": -1.15, "neighbours_ang": "1 Si at 2.354, 1 Si at 2.409, 1 Si at 2.444, 1 Si at 2.458, 1 Si at 2.522, 1 Ir at 2.816, 2 Ir at 2.830", "bader_charge_e": -1.19}, {"element": "Si", "height_ang": -1.06, "neighbours_ang": "1 Ir at 2.373, 1 Ir at 2.409, 2 Ir at 2.457, 1 Ir at 2.548, 1 Si at 2.562, 1 Si at 2.717", "bader_charge_e": 1.27}, {"element": "Si", "height_ang": 0.97, "neighbours_ang": "1 Ir at 2.373, 1 Ir at 2.409, 2 Ir at 2.457, 1 Ir at 2.548, 1 Si at 2.562, 1 Si at 2.717", "bader_charge_e": 1.27}, {"element": "Ir", "height_ang": 1.06, "neighbours_ang": "1 Si at 2.354, 1 Si at 2.409, 1 Si at 2.444, 1 Si at 2.458, 1 Si at 2.522, 1 Ir at 2.816, 2 Ir at 2.830", "bader_charge_e": -1.19}, {"element": "Si", "height_ang": 1.08, "neighbours_ang": "1 Ir at 2.321, 1 Ir at 2.444, 2 Ir at 2.459, 1 Si at 2.562, 1 Si at 2.662", "bader_charge_e": 1.04}], "cell_ang": [[5.54, 0.0, 0.0], [0.0, 6.265, 0.0], [0.0, 1.958, 23.233]], "atoms_ang": ["Ir 2.777 4.418 1.007", "Ir 0.007 4.979 1.004", "Si 3.775 0.398 1.007", "Si 1.005 2.735 1.013", "Ir 5.533 1.286 2.666", "Ir 2.763 1.847 2.644", "Si 4.535 3.530 2.628", "Si 1.765 5.867 2.631", "Ir 2.777 4.418 4.285", "Ir 0.007 4.979 4.269", "Si 3.775 0.398 4.264", "Si 1.005 2.735 4.262", "Ir 5.533 1.286 5.914", "Ir 2.763 1.847 5.939", "Si 4.535 3.530 5.873", "Si 1.765 5.867 5.886", "Ir 2.777 4.418 7.584", "Ir 0.007 4.979 7.551", "Si 3.775 6.662 7.522", "Si 1.005 2.735 7.501", "Ir 5.533 1.286 8.937", "Ir 2.763 1.847 9.077", "Si 4.535 3.530 9.056", "Si 1.765 5.867 9.168", "Ir 2.777 6.376 11.294", "Ir 0.007 6.937 11.433", "Si 3.775 2.355 11.202", "Si 1.005 4.692 11.314", "Ir 5.533 3.243 12.819", "Ir 2.763 3.804 12.786", "Si 4.535 5.488 12.869", "Si 1.765 1.560 12.849", "Ir 2.777 6.376 14.431", "Ir 0.007 6.937 14.457", "Si 3.775 2.355 14.485", "Si 1.005 4.692 14.498", "Ir 5.533 3.243 16.102", "Ir 2.763 3.804 16.086", "Si 4.535 5.488 16.108", "Si 1.765 1.560 16.107", "Ir 2.777 6.376 17.726", "Ir 0.007 6.937 17.704", "Si 3.775 2.355 17.739", "Si 1.005 4.692 17.742", "Ir 5.533 3.243 19.367", "Ir 2.763 3.804 19.363", "Si 4.535 5.488 19.357", "Si 1.765 7.825 19.363", "Ir 2.777 6.376 20.991", "Ir 0.007 6.937 20.982", "Si 3.775 2.355 20.989", "Si 1.005 4.692 20.994", "Ir 5.533 3.243 22.621", "Ir 2.763 3.804 22.612", "Si 4.535 5.488 22.609", "Si 1.765 7.825 22.615"]}}, "free_path": "It leapt 2.5 Å sideways between two points, past a ridge that wasn't calculated, so it gives no barrier.", "perfect_crystal_r2SCAN": {"space_group": "Pnma (62)", "unstrained_cell_to_which_the_indices_refer": {"a_ang": 5.54, "b_ang": 3.259, "c_ang": 6.265, "alpha": 90.0, "beta": 90.0, "gamma": 90.0}, "bulk_modulus_at_fixed_shape_and_sites_GPa": 261, "atoms": [{"element": "Ir", "neighbours_ang": "2 Si at 2.404, 1 Si at 2.444, 1 Si at 2.456, 2 Si at 2.556, 2 Ir at 2.826", "bader_charge_e": -1.32}, {"element": "Si", "neighbours_ang": "2 Ir at 2.404, 1 Ir at 2.444, 1 Ir at 2.456, 2 Ir at 2.556, 2 Si at 2.707", "bader_charge_e": 1.32}]}, "run_times": ["r²SCAN relaxation of the perfect crystal, in the DFT code (8 atoms): 348 s on 8 vCPUs (AMD EPYC).", "a search of paths of slip on the learned potential PET-MAD (32 atoms): 55 s on 16 vCPUs (AMD EPYC).", "r²SCAN single points of the perfect crystal, in the DFT code (56 atoms): 248 s on 8 vCPUs (AMD EPYC).", "r²SCAN relaxations and single points along a slip, in the DFT code, 24 runs (56 atoms): 352 to 1,155 s each on 16 vCPUs (AMD EPYC).", "PBEsol search for the perfect crystal's volume, in the DFT code (8 atoms): 22 s on 8 vCPUs (AMD EPYC).", "PBEsol single points on r²SCAN's structures, in the DFT code (56 atoms): 300 s on 16 vCPUs (AMD EPYC).", "RPBE search for the perfect crystal's volume, in the DFT code (8 atoms): 28 s on 8 vCPUs (AMD EPYC).", "RPBE single points on r²SCAN's structures, in the DFT code (56 atoms): 205 s on 16 vCPUs (AMD EPYC).", "LDA search for the perfect crystal's volume, in the DFT code (8 atoms): 22 s on 8 vCPUs (AMD EPYC).", "LDA single points on r²SCAN's structures, in the DFT code (56 atoms): 274 s on 16 vCPUs (AMD EPYC)."]}